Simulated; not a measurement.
{"material": "amorphous As₄₇S₄₁.₃Se₁₁.₇", "family": "chalcogenide glasses", "design": {"Ge": 0, "As": 47, "Sb": 0, "Si": 0, "Ga": 0, "chalcogens": {"S": 78, "Se": 22}}, "nominal_atomic_percent": {"As": 47, "S": 41.34, "Se": 11.66}, "method": "One small cell of this glass, which a learned potential quenched from the melt. r²SCAN-D3 in the DFT code relaxed the atoms without spin, in a cell whose volume the potential had set, and HSE06 was run on the result. A gap lies between a cell's highest filled and lowest empty levels at Γ. The gap without tail states leaves about four orbitals per hundred atoms out of each band. The formation energy is from the elements' crystals, with no correction. The quench is many orders of magnitude faster than any real melt's, and the glass has no hydrogen or pores, so a deposited film may be denser or lighter. This composition may crystallise or unmix when it is really melted. In tests r²SCAN-D3 lowered the potential's resting cells by 20 to 75 meV/atom, so the potential's structures are approximate.", "check_against_measurements": "None of these values has been checked against measurements.", "atoms_in_the_cell": {"As": 38, "S": 34, "Se": 10}, "shows_crystalline_order": false, "formation_energy_ev_per_atom": -0.041, "r2scan_gap_ev": 1.206, "r2scan_gap_without_tail_states_ev": 1.811, "hse06_gap_ev": 1.655, "hse06_gap_without_tail_states_ev": 2.335, "relaxation": {"converged": true, "steps": 14, "energy_change_ev": -1.516, "largest_force_left_ev_per_angstrom": 0.046}, "structure_from_the_learned_potential": {"cubic_cell_side_angstrom": 13.211, "positions_angstrom": {"As": [[12.861, 13.194, 3.866], [5.719, 5.372, 1.61], [8.902, 10.531, 10.666], [1.107, 3.861, 10.571], [5.985, 1.835, 6.47], [3.161, 3.861, 5.963], [7.015, 1.655, 8.819], [7.535, 12.475, 4.626], [2.494, 9.039, 7.251], [10.731, 5.339, 3.96], [9.008, 1.683, 2.836], [2.851, 9.311, 2.033], [12.748, 9.824, 11.163], [2.369, 2.074, 1.543], [0.131, 9.941, 4.612], [0.383, 3.433, 2.373], [4.604, 3.295, 3.964], [4.907, 9.886, 4.9], [10.26, 2.032, 10.192], [5.049, 5.41, 12.369], [12.892, 7.145, 1.961], [5.98, 6.022, 5.437], [11.415, 7.064, 12.787], [1.338, 5.225, 12.734], [12.62, 0.392, 0.348], [8.384, 4.757, 3.317], [10.864, 10.513, 4.481], [5.247, 11.387, 10.497], [1.984, 11.2, 9.456], [6.117, 8.347, 12.441], [7.978, 3.928, 11.253], [3.963, 2.531, 10.512], [8.704, 7.869, 5.151], [4.464, 7.548, 4.039], [10.716, 10.811, 8.92], [8.338, 8.063, 10.218], [5.01, 11.753, 0.631], [12.955, 7.582, 5.379]], "S": [[3.837, 2.038, 7.142], [9.953, 9.427, 6.266], [11.713, 8.852, 9.382], [3.358, 10.937, 3.525], [6.762, 3.873, 9.32], [1.099, 7.263, 7.161], [3.326, 1.48, 3.48], [1.902, 1.814, 11.157], [9.851, 6.057, 5.927], [5.033, 13.094, 11.978], [1.096, 10.825, 7.37], [7.034, 0.558, 2.796], [5.727, 12.847, 5.933], [11.147, 9.299, 12.723], [8.645, 3.473, 1.473], [11.44, 12.793, 2.113], [10.046, 4.283, 10.372], [1.014, 6.545, 3.861], [8.561, 2.944, 4.673], [0.142, 6.866, 11.664], [3.062, 4.459, 9.664], [4.423, 5.488, 6.947], [2.712, 9.046, 9.513], [10.861, 7.4, 2.949], [3.141, 6.599, 12.554], [3.336, 10.318, 0.029], [8.184, 7.39, 12.384], [1.462, 0.04, 1.285], [8.45, 1.713, 11.539], [4.669, 3.19, 12.59], [3.682, 4.881, 2.545], [6.099, 8.263, 10.127], [5.883, 7.559, 2.254], [6.983, 7.667, 6.657]], "Se": [[9.278, 1.65, 8.003], [6.916, 10.335, 3.659], [0.3, 9.598, 2.145], [3.988, 12.323, 8.689], [12.002, 12.05, 10.537], [11.206, 12.64, 5.531], [12.224, 2.778, 0.542], [7.349, 11.659, 9.283], [12.665, 2.345, 4.292], [7.003, 10.498, 13.16]]}}, "structure_relaxed_by_dft": {"cubic_cell_side_angstrom": 13.211, "positions_angstrom": {"As": [[12.884, 12.982, 3.815], [5.791, 5.319, 1.601], [8.812, 10.559, 10.8], [1.205, 3.951, 10.384], [6.102, 2.16, 6.423], [3.162, 4.367, 6.107], [6.911, 1.672, 8.777], [7.488, 12.851, 4.361], [2.36, 8.909, 7.029], [10.897, 5.244, 4.233], [9.215, 1.562, 2.615], [2.924, 8.954, 2.072], [12.797, 10.112, 11.286], [2.288, 2.263, 1.684], [0.103, 9.675, 4.481], [13.173, 3.195, 1.977], [4.439, 3.585, 4.08], [5.082, 9.858, 4.908], [10.096, 2.061, 10.4], [4.89, 5.496, 12.417], [12.801, 6.867, 1.738], [6.149, 6.201, 5.747], [11.351, 7.287, 12.838], [0.977, 5.266, 12.541], [13.132, 12.966, 0.347], [8.636, 4.562, 3.472], [10.853, 10.258, 4.371], [5.149, 11.319, 10.463], [2.037, 11.115, 9.261], [5.977, 8.388, 12.371], [7.798, 4.012, 11.293], [4.074, 2.594, 10.53], [8.873, 7.799, 5.339], [4.797, 7.504, 4.086], [10.576, 11.076, 9.089], [8.425, 8.071, 10.33], [4.723, 11.743, 0.653], [13.045, 7.189, 5.261]], "S": [[3.959, 2.464, 7.123], [10.226, 9.305, 6.336], [11.864, 9.239, 9.406], [3.341, 10.584, 3.596], [6.643, 3.905, 9.304], [0.774, 7.362, 7.322], [2.789, 2.031, 3.875], [1.947, 1.969, 11.15], [9.804, 5.885, 6.132], [4.562, 12.973, 11.992], [1.196, 10.916, 7.171], [7.06, 0.708, 2.387], [5.686, 0.029, 5.648], [11.16, 9.565, 12.773], [9.123, 3.542, 1.494], [11.715, 12.258, 1.997], [9.93, 4.328, 10.526], [1.311, 6.269, 3.984], [8.837, 2.623, 4.631], [13.065, 6.866, 11.388], [3.293, 4.607, 9.823], [4.354, 6.076, 7.078], [2.827, 8.97, 9.258], [10.817, 7.058, 2.806], [2.854, 6.494, 12.789], [3.165, 10.127, 0.123], [8.089, 7.556, 12.551], [1.801, 0.044, 1.56], [8.214, 1.785, 11.636], [4.852, 3.265, 12.633], [3.743, 5.022, 2.478], [6.192, 8.271, 10.088], [6.125, 7.521, 2.237], [7.208, 7.875, 6.876]], "Se": [[9.228, 1.595, 8.166], [7.042, 10.54, 3.697], [0.361, 9.274, 2.11], [4.028, 12.319, 8.595], [11.904, 12.309, 10.729], [11.106, 12.445, 5.364], [12.27, 2.007, 0.119], [7.244, 11.647, 9.334], [12.322, 2.158, 3.946], [6.747, 10.565, 13.132]]}}, "run_times": ["a learned potential's quench at 0.5 K/ps in LAMMPS, 4 melts to a run, 4 runs (399 to 401 atoms): 5,208 to 6,816 s each on 4 vCPUs (AMD EPYC).", "a learned potential's quench of 6 small cells in LAMMPS (80 atoms): 192 s on 4 vCPUs (AMD EPYC).", "r²SCAN-D3 relaxation, 6 runs (80 to 82 atoms): 123 to 288 s each on 16 vCPUs (AMD EPYC, Intel Xeon).", "r²SCAN-D3 single point, 6 runs (80 to 82 atoms): 14 to 22 s each on 16 vCPUs (Intel Xeon).", "HSE06 single point, 6 runs (80 to 82 atoms): 34 to 55 s each on 16 vCPUs (Intel Xeon)."]}